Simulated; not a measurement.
{"series": "Adsorption of the radicals CH3, NH2, OH and F on fluorinated rutile GeO₂(110), with 5.6 terminal F and 5.6 bridging F per nm²", "what_changes": "the element", "about": "These values are gathered from the members' own records, and the series may have further members that aren't given here. A pair of members is compared in the methods that have both. The methods disagree on it if two put it in opposite orders, each by more than any stated margin, and it's otherwise too close to tell if one is within that margin. Signs are counted likewise. A percentage is null where the mean size is within the margin. Agreement between methods doesn't show that they're right.", "quantities": [{"quantity": "adsorption energy, in eV", "methods_and_checks": ["Plane-wave PAW DFT, with one adsorbate in a periodic slab's cell. A learned potential proposed the poses, r²SCAN+rVV10 relaxed the best, and the other functionals took its lowest structure, which they relaxed again on metals and left as it was elsewhere, so another form may be lower in them. Each value is for the lowest structure found in which the adsorbate stays whole, counted from the clean slab and the free adsorbate, and is negative for binding. A member that reacted in every start, or in effect in its lowest structure, is missing. Reactions weren't searched for and no barrier was calculated, so a member with no remark on a lower product may be only metastable too. Members can also differ in their cell, as each one's coverage shows, and unlike surfaces in their slab's thickness and in how fully they're ended."], "members": [{"member": "NH2", "note": "0.9 per nm²; no bond to the surface; its class is unchecked against measurements", "r²SCAN+rVV10": -0.3, "rev-vdW-DF2": -0.26, "RPBE-D3": -0.22, "HSE06-D3": -0.27, "ωB97M-V": -0.29}, {"member": "OH", "note": "0.9 per nm²; hydrogen-bonded; its class is unchecked against measurements", "r²SCAN+rVV10": -0.32, "rev-vdW-DF2": -0.26, "RPBE-D3": -0.23, "HSE06-D3": -0.26, "ωB97M-V": -0.29}, {"member": "F", "note": "0.9 per nm²; no bond to the surface; its class is unchecked against measurements", "r²SCAN+rVV10": -0.2, "rev-vdW-DF2": -0.25, "RPBE-D3": -0.15, "HSE06-D3": -0.06, "ωB97M-V": -0.09}], "agreement": {"margin": 0.05, "all methods": {"on_each_member's_sign": {"agree": 3, "disagree": 0}, "on_each_pair's_order": {"agree": 0, "disagree": 0, "too_close_to_tell": 3}}, "rev-vdW-DF2 against r²SCAN+rVV10": {"on_each_member's_sign": {"agree": 3, "disagree": 0}, "on_each_pair's_order": {"agree": 0, "disagree": 0, "too_close_to_tell": 3}, "mean_difference": 0.0167, "mean_absolute_difference_as_percent_of_the_mean_size": 18.3, "mean_absolute_difference_in_changes_between_members_as_percent_of_their_mean_size": 91.7}, "RPBE-D3 against r²SCAN+rVV10": {"on_each_member's_sign": {"agree": 3, "disagree": 0}, "on_each_pair's_order": {"agree": 2, "disagree": 0, "too_close_to_tell": 1}, "mean_difference": 0.0733, "mean_absolute_difference_as_percent_of_the_mean_size": 26.8, "mean_absolute_difference_in_changes_between_members_as_percent_of_their_mean_size": 33.3}, "HSE06-D3 against r²SCAN+rVV10": {"on_each_member's_sign": {"agree": 3, "disagree": 0}, "on_each_pair's_order": {"agree": 2, "disagree": 0, "too_close_to_tell": 1}, "mean_difference": 0.0767, "mean_absolute_difference_as_percent_of_the_mean_size": 28.0, "mean_absolute_difference_in_changes_between_members_as_percent_of_their_mean_size": 91.7}, "ωB97M-V against r²SCAN+rVV10": {"on_each_member's_sign": {"agree": 3, "disagree": 0}, "on_each_pair's_order": {"agree": 2, "disagree": 0, "too_close_to_tell": 1}, "mean_difference": 0.05, "mean_absolute_difference_as_percent_of_the_mean_size": 18.3, "mean_absolute_difference_in_changes_between_members_as_percent_of_their_mean_size": 83.3}}}]}